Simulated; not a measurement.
{"series": "Thermal ALD on NiSi₂(111) from Ni(EtCp)2", "what_changes": "the co-reactant", "about": "These values are gathered from the members' own records, and the series may have further members that aren't given here. A pair of members is compared in the methods that have both. The methods disagree on it if two put it in opposite orders, each by more than any stated margin, and it's otherwise too close to tell if one is within that margin. Signs are counted likewise. A percentage is null where the mean size is within the margin. Agreement between methods doesn't show that they're right.", "quantities": [{"quantity": "the lowest temperature at which the film grows, limited or not, in K", "methods_and_checks": ["Our own mean-field simulations of thermal ALD on one face of the film, every 25 °C from 50 to 650 °C, with rate constants from plane-wave DFT: rev-vdW-DF2's structures and vibrations, and each functional's single points. Doses are 10 Pa of the precursor for 2 s and 100 Pa of each co-reactant for 10 s. optB88-vdW is close kin to rev-vdW-DF2, and RPBE has no dispersion, which can give a molecule a false barrier to landing. The model has only the film's own surface and buries free carbon only where a quantity says so, so it can miss the decomposition that ends a real window. It assumes that by-products never return, so that an uphill cycle can run, that a dose of Si or B limits itself, and that just one layer of a compound film can react in a cycle, and mixes freely. It also assumes that H and a co-reactant's own species don't crowd the precursor's, though in DFT's layers they do. Many windows rest on that, so a note gives rev-vdW-DF2's value with shared crowding where it differs. Each cycle has its own list of steps, whose choice can change a carbon-bearing precursor's growth hundreds of times, and decide whether there is any. A full layer can jam, since a step's products need their whole size in it, which can give a false lack of growth. Growth can be very sensitive to those sizes: making one residue 7% smaller cut one cycle's a hundredfold, and giving fragments that differ only in H their own sizes, in place of one, moved some onsets by over 200 K, in several functionals alike. Growth counts as the film's where it's near its composition, the precursor doesn't go on depositing with its residues, and no one foreign solid stays favoured, with over one atom a nm² of its foreign elements on the face, through all the doses (in unlimited growth, the precursor's) of the last cycle, or of most of the last ones where they swing. One usually is after some dose, so a real film may be impure. Growth doesn't count as self-limited where a longer dose of the precursor, or of a co-reactant with Al or Zn, was found to raise the deposit steeply, to several layers. All four functionals put every checked deposition from a halide, a carbonyl or RuO4 too far uphill, by about half of its enthalpy's mean size, so a lack of growth, or etching, may be false even where they agree. This model missed our pass mark against published processes (70% of each outcome right, and temperatures within 50 K, better than guessing their median and 75% in order). So did an earlier version, whose cases guided its changes. It ran at its own doses, on flat faces, and is fitted to no case, but wasn't built blind to any. Growth counted, self-limited or not, at any temperature that the paper tried, unless one foreign solid stayed favoured. The figures are rev-vdW-DF2's. Its new cases are too few for a pass. Of 6 processes that grew the metal, it grew it in 3, but all of those are just old cases with one more dose. In 6 that grew an oxide or a nitride, it grew no metal, but nothing else either. For 7 precursors, its temperatures of decomposition were a mean 219 K from the published ones (42% of the absolute temperature; +162 K with its sign), or 120 K (23%; +40 K) if their carbon can become graphite, against 85 K for guessing their median. Many of the published ones are only upper bounds, and one is disputed. On the old cases, which are no test of the changes, it grew the metal in 19 of the 24 that did (RPBE in 4, and rev-vdW-DF2 in 2 if every adsorbate crowds every other), and wrongly in 3 of the 11 that didn't. It was off by 78 K (16%; +58 K) in 18 lowest reported temperatures of growth, against 47 K for guessing, and by 267 K (50%; +255 K) in 8 of decomposition, or 126 K (24%; +37 K) with graphite, against 86 K. Temperatures outside 50 to 650 °C count as those ends, and without graphite 9 of the 15 precursors didn't decompose below 650 °C. Most of the processes that grew the metal burn the ligands of Ru, Rh or Ir, and none confirms the model's growth from a chloride, or of a silicide or an aluminide. The model also missed our pass mark on published processes for Co, Cu, Ni, Pt, W and four nitrides, with no silicide or aluminide among them. They were listed beforehand, but the model was then changed after runs on closely related cycles, and a few weren't calculated. In rev-vdW-DF2 it grew the metal in 13 of 15 that did (7 if every adsorbate crowds every other, and 4 in RPBE), though two of those were only a Cu precursor's own decomposition. The count stayed at 13 until more of nitrogen's steps were added, which made it 14, but that came after these results had been seen, so the gain is no test. It grew the metal in just 2 of 12 more that had been set aside as poorer tests. It grew a conducting nitride in 2 of 10 that did, and only from 450 °C. Of 28 that gave an oxide, another nitride or nothing, it wrongly grew the conductor in 11 (4 with that crowding), and nothing in 14. With O₂ or O₃ as the only co-reactant, all 12 processes of Co, Cu, Ni and W really gave oxides, but it gave the metal in 7. It was off by a mean 122 K (23% of the absolute temperature; +89 K with its sign) in 11 lowest reported temperatures of growth, most of all on the nitrides, against 79 K for guessing their median. In 11 temperatures of decomposition, many only bounds and none on Cu or Ni, it was off by 264 K (51%; +264 K), or 135 K (26%; +84 K) with graphite, against 66 K. Those figures count as 650 °C the 2 that didn't grow below that, and the 7 that didn't decompose (1 with graphite)."], "members": [{"member": "Si2Cl6 and then H2", "note": "None up to 923 K in rev-vdW-DF2, r²SCAN+rVV10, optB88-vdW and RPBE. Any metal from the precursor by itself grows at this compound face's rates, though it would soon cover the face, so such growth may be false. The precursor's carbon has no sink in the model's main runs, so any that stays shuts the face, and limits the growth by assumption. A lack of deposition by the precursor alone, or a window's upper end, is therefore no sign that it's stable. In the other limit, if its carbon can also become graphite with no barrier, which may be too easy, the precursor alone first goes on depositing at 150 °C in rev-vdW-DF2. Only bare C atoms and chains become graphite, so any other fragments can jam the face, and delay that by over 100 K. Growth counts as self-limited at 500 to 625 °C in r²SCAN+rVV10, though it's unlimited at a lower temperature. Only thresholds tell the two apart, so it may still rise in step with the dose. At 100 °C in optB88-vdW, where no growth is given, Ni starts to deposit within 200 more cycles, though perhaps not as the pure film. A functional was run so long at one temperature at most, so growth may start late at others too. Near or below the simulated amounts of Ni*, DFT's layers rebuild the face or react, so their saturation is unsure, and a real face may go on reacting."}, {"member": "Si2H6", "note": "None up to 923 K in RPBE. With shared crowding, 473 K. Any metal from the precursor by itself grows at this compound face's rates, though it would soon cover the face, so such growth may be false. The precursor's carbon has no sink in the model's main runs, so any that stays shuts the face, and limits the growth by assumption. A lack of deposition by the precursor alone, or a window's upper end, is therefore no sign that it's stable. In the other limit, if its carbon can also become graphite with no barrier, which may be too easy, the precursor alone first goes on depositing at 150 °C in rev-vdW-DF2. Only bare C atoms and chains become graphite, so any other fragments can jam the face, and delay that by over 100 K. Growth counts as self-limited at 500 to 550 °C in r²SCAN+rVV10, though it's unlimited at a lower temperature. Only thresholds tell the two apart, so it may still rise in step with the dose. In rev-vdW-DF2 at 225 to 350 °C a dose converts or removes nearly all of the main solid in the one layer within reach, so with a deeper reach it might go on. Near or below the simulated amounts of Ni*, DFT's layers rebuild the face or react, so their saturation is unsure, and a real face may go on reacting.", "rev-vdW-DF2": 348.0, "r²SCAN+rVV10": 373.0, "optB88-vdW": 398.0}, {"member": "Si3H8", "note": "None up to 923 K in RPBE. With shared crowding, 448 K. Any metal from the precursor by itself grows at this compound face's rates, though it would soon cover the face, so such growth may be false. The precursor's carbon has no sink in the model's main runs, so any that stays shuts the face, and limits the growth by assumption. A lack of deposition by the precursor alone, or a window's upper end, is therefore no sign that it's stable. In the other limit, if its carbon can also become graphite with no barrier, which may be too easy, the precursor alone first goes on depositing at 150 °C in rev-vdW-DF2. Only bare C atoms and chains become graphite, so any other fragments can jam the face, and delay that by over 100 K. Growth counts as self-limited at 500 to 525 °C in r²SCAN+rVV10, though it's unlimited at a lower temperature. Only thresholds tell the two apart, so it may still rise in step with the dose. At 50 °C in optB88-vdW, where no growth is given, Ni starts to deposit within 200 more cycles, though perhaps not as the pure film. A functional was run so long at one temperature at most, so growth may start late at others too. In rev-vdW-DF2 at 225 to 375 °C a dose converts or removes nearly all of the main solid in the one layer within reach, so with a deeper reach it might go on. Near or below the simulated amounts of Ni*, DFT's layers rebuild the face or react, so their saturation is unsure, and a real face may go on reacting.", "rev-vdW-DF2": 348.0, "r²SCAN+rVV10": 348.0, "optB88-vdW": 398.0}, {"member": "SiCl4 and then H2", "note": "None up to 923 K in rev-vdW-DF2, r²SCAN+rVV10, optB88-vdW and RPBE. Any metal from the precursor by itself grows at this compound face's rates, though it would soon cover the face, so such growth may be false. The precursor's carbon has no sink in the model's main runs, so any that stays shuts the face, and limits the growth by assumption. A lack of deposition by the precursor alone, or a window's upper end, is therefore no sign that it's stable. In the other limit, if its carbon can also become graphite with no barrier, which may be too easy, the precursor alone first goes on depositing at 150 °C in rev-vdW-DF2. Only bare C atoms and chains become graphite, so any other fragments can jam the face, and delay that by over 100 K. Growth counts as self-limited at 500 to 625 °C in r²SCAN+rVV10, though it's unlimited at a lower temperature. Only thresholds tell the two apart, so it may still rise in step with the dose. At 100 °C in optB88-vdW, where no growth is given, Ni starts to deposit within 200 more cycles, though perhaps not as the pure film. A functional was run so long at one temperature at most, so growth may start late at others too. Near or below the simulated amounts of Ni*, DFT's layers rebuild the face or react, so their saturation is unsure, and a real face may go on reacting."}, {"member": "SiH2Cl2", "note": "None up to 923 K in rev-vdW-DF2, r²SCAN+rVV10, optB88-vdW and RPBE. The cycles already deposit from 773 K in r²SCAN+rVV10 (solid SiC), and only the favouring of that solid keeps this from counting. How much of it would form wasn't calculated. Any metal from the precursor by itself grows at this compound face's rates, though it would soon cover the face, so such growth may be false. The precursor's carbon has no sink in the model's main runs, so any that stays shuts the face, and limits the growth by assumption. A lack of deposition by the precursor alone, or a window's upper end, is therefore no sign that it's stable. In the other limit, if its carbon can also become graphite with no barrier, which may be too easy, the precursor alone first goes on depositing at 150 °C in rev-vdW-DF2. Only bare C atoms and chains become graphite, so any other fragments can jam the face, and delay that by over 100 K. Growth counts as self-limited at 500 °C in r²SCAN+rVV10, though it's unlimited at a lower temperature. Only thresholds tell the two apart, so it may still rise in step with the dose. At 100 °C in optB88-vdW, where no growth is given, Ni starts to deposit within 200 more cycles, though perhaps not as the pure film. A functional was run so long at one temperature at most, so growth may start late at others too. Near or below the simulated amounts of Ni* and Cl*, DFT's layers rebuild the face or react, so their saturation is unsure, and a real face may go on reacting."}, {"member": "SiH2I2", "note": "None up to 923 K in rev-vdW-DF2, r²SCAN+rVV10, optB88-vdW and RPBE. With shared crowding, 773 K. The cycles already deposit from 823 K in r²SCAN+rVV10 (solid SiC), and only the favouring of that solid keeps this from counting. How much of it would form wasn't calculated. Any metal from the precursor by itself grows at this compound face's rates, though it would soon cover the face, so such growth may be false. The precursor's carbon has no sink in the model's main runs, so any that stays shuts the face, and limits the growth by assumption. A lack of deposition by the precursor alone, or a window's upper end, is therefore no sign that it's stable. In the other limit, if its carbon can also become graphite with no barrier, which may be too easy, the precursor alone first goes on depositing at 150 °C in rev-vdW-DF2. Only bare C atoms and chains become graphite, so any other fragments can jam the face, and delay that by over 100 K. At 100 °C in optB88-vdW, where no growth is given, Ni starts to deposit within 200 more cycles, though perhaps not as the pure film. A functional was run so long at one temperature at most, so growth may start late at others too. Near or below the simulated amounts of Ni*, DFT's layers rebuild the face or react, so their saturation is unsure, and a real face may go on reacting."}, {"member": "SiH3CH3", "note": "None up to 923 K in rev-vdW-DF2, r²SCAN+rVV10, optB88-vdW and RPBE. The cycles already deposit from 573 K in rev-vdW-DF2 (solid C) and 598 K in r²SCAN+rVV10 (solid SiC), and only the favouring of that solid keeps this from counting. How much of it would form wasn't calculated. Any metal from the precursor by itself grows at this compound face's rates, though it would soon cover the face, so such growth may be false. The precursor's carbon has no sink in the model's main runs, so any that stays shuts the face, and limits the growth by assumption. A lack of deposition by the precursor alone, or a window's upper end, is therefore no sign that it's stable. In the other limit, if its carbon can also become graphite with no barrier, which may be too easy, the precursor alone first goes on depositing at 150 °C in rev-vdW-DF2. Only bare C atoms and chains become graphite, so any other fragments can jam the face, and delay that by over 100 K. Growth counts as self-limited at 500 to 525 °C in r²SCAN+rVV10, though it's unlimited at a lower temperature. Only thresholds tell the two apart, so it may still rise in step with the dose. At 100 °C in optB88-vdW, where no growth is given, Ni starts to deposit within 200 more cycles, though perhaps not as the pure film. A functional was run so long at one temperature at most, so growth may start late at others too. At 325 °C in r²SCAN+rVV10 the cycles don't settle, but swing, and their mean is given. Such swings need the model's uniform layer, and may not be real. Near or below the simulated amounts of Ni* and CH3*, DFT's layers rebuild the face or react, so their saturation is unsure, and a real face may go on reacting."}, {"member": "SiH3Cl", "note": "None up to 923 K in rev-vdW-DF2, r²SCAN+rVV10, optB88-vdW and RPBE. With shared crowding, 723 K. The cycles already deposit from 848 K in rev-vdW-DF2 (solid C) and 773 K in r²SCAN+rVV10 (solid SiC), and only the favouring of that solid keeps this from counting. How much of it would form wasn't calculated. Any metal from the precursor by itself grows at this compound face's rates, though it would soon cover the face, so such growth may be false. The precursor's carbon has no sink in the model's main runs, so any that stays shuts the face, and limits the growth by assumption. A lack of deposition by the precursor alone, or a window's upper end, is therefore no sign that it's stable. In the other limit, if its carbon can also become graphite with no barrier, which may be too easy, the precursor alone first goes on depositing at 150 °C in rev-vdW-DF2. Only bare C atoms and chains become graphite, so any other fragments can jam the face, and delay that by over 100 K. Growth counts as self-limited at 500 to 525 °C in r²SCAN+rVV10, though it's unlimited at a lower temperature. Only thresholds tell the two apart, so it may still rise in step with the dose. At 100 °C in optB88-vdW, where no growth is given, Ni starts to deposit within 200 more cycles, though perhaps not as the pure film. A functional was run so long at one temperature at most, so growth may start late at others too. Near or below the simulated amounts of Ni* and Cl*, DFT's layers rebuild the face or react, so their saturation is unsure, and a real face may go on reacting."}, {"member": "SiH3N(CH3)2", "note": "None up to 923 K in RPBE. With shared crowding, none. Any metal from the precursor by itself grows at this compound face's rates, though it would soon cover the face, so such growth may be false. The precursor's carbon has no sink in the model's main runs, so any that stays shuts the face, and limits the growth by assumption. A lack of deposition by the precursor alone, or a window's upper end, is therefore no sign that it's stable. In the other limit, if its carbon can also become graphite with no barrier, which may be too easy, the precursor alone first goes on depositing at 150 °C in rev-vdW-DF2. Only bare C atoms and chains become graphite, so any other fragments can jam the face, and delay that by over 100 K. Growth counts as self-limited at 500 to 550 °C in r²SCAN+rVV10, though it's unlimited at a lower temperature. Only thresholds tell the two apart, so it may still rise in step with the dose. In rev-vdW-DF2 at 225 to 375 °C a dose converts or removes nearly all of the main solid in the one layer within reach, so with a deeper reach it might go on. Near or below the simulated amounts of Ni*, DFT's layers rebuild the face or react, so their saturation is unsure, and a real face may go on reacting.", "rev-vdW-DF2": 373.0, "r²SCAN+rVV10": 398.0, "optB88-vdW": 398.0}, {"member": "SiH4", "note": "None up to 923 K in rev-vdW-DF2, r²SCAN+rVV10, optB88-vdW and RPBE. The cycles already deposit from 773 K in r²SCAN+rVV10 (solid SiC), and only the favouring of that solid keeps this from counting. How much of it would form wasn't calculated. Any metal from the precursor by itself grows at this compound face's rates, though it would soon cover the face, so such growth may be false. The precursor's carbon has no sink in the model's main runs, so any that stays shuts the face, and limits the growth by assumption. A lack of deposition by the precursor alone, or a window's upper end, is therefore no sign that it's stable. In the other limit, if its carbon can also become graphite with no barrier, which may be too easy, the precursor alone first goes on depositing at 150 °C in rev-vdW-DF2. Only bare C atoms and chains become graphite, so any other fragments can jam the face, and delay that by over 100 K. Growth counts as self-limited at 500 to 525 °C in r²SCAN+rVV10, though it's unlimited at a lower temperature. Only thresholds tell the two apart, so it may still rise in step with the dose. At 100 °C in optB88-vdW, where no growth is given, Ni starts to deposit within 200 more cycles, though perhaps not as the pure film. A functional was run so long at one temperature at most, so growth may start late at others too. Near or below the simulated amounts of Ni*, DFT's layers rebuild the face or react, so their saturation is unsure, and a real face may go on reacting."}, {"member": "SiH4 and then H2", "note": "None up to 923 K in rev-vdW-DF2, r²SCAN+rVV10, optB88-vdW and RPBE. The cycles already deposit from 773 K in r²SCAN+rVV10 (solid SiC), and only the favouring of that solid keeps this from counting. How much of it would form wasn't calculated. Any metal from the precursor by itself grows at this compound face's rates, though it would soon cover the face, so such growth may be false. The precursor's carbon has no sink in the model's main runs, so any that stays shuts the face, and limits the growth by assumption. A lack of deposition by the precursor alone, or a window's upper end, is therefore no sign that it's stable. In the other limit, if its carbon can also become graphite with no barrier, which may be too easy, the precursor alone first goes on depositing at 150 °C in rev-vdW-DF2. Only bare C atoms and chains become graphite, so any other fragments can jam the face, and delay that by over 100 K. Growth counts as self-limited at 500 to 625 °C in r²SCAN+rVV10, though it's unlimited at a lower temperature. Only thresholds tell the two apart, so it may still rise in step with the dose. At 100 °C in optB88-vdW, where no growth is given, Ni starts to deposit within 200 more cycles, though perhaps not as the pure film. A functional was run so long at one temperature at most, so growth may start late at others too. Near or below the simulated amounts of Ni*, DFT's layers rebuild the face or react, so their saturation is unsure, and a real face may go on reacting."}, {"member": "SiHCl3 and then H2", "note": "None up to 923 K in rev-vdW-DF2, r²SCAN+rVV10, optB88-vdW and RPBE. Any metal from the precursor by itself grows at this compound face's rates, though it would soon cover the face, so such growth may be false. The precursor's carbon has no sink in the model's main runs, so any that stays shuts the face, and limits the growth by assumption. A lack of deposition by the precursor alone, or a window's upper end, is therefore no sign that it's stable. In the other limit, if its carbon can also become graphite with no barrier, which may be too easy, the precursor alone first goes on depositing at 150 °C in rev-vdW-DF2. Only bare C atoms and chains become graphite, so any other fragments can jam the face, and delay that by over 100 K. Growth counts as self-limited at 475 to 625 °C in r²SCAN+rVV10, though it's unlimited at a lower temperature. Only thresholds tell the two apart, so it may still rise in step with the dose. At 100 °C in optB88-vdW, where no growth is given, Ni starts to deposit within 200 more cycles, though perhaps not as the pure film. A functional was run so long at one temperature at most, so growth may start late at others too. Near or below the simulated amounts of Ni* and Cl*, DFT's layers rebuild the face or react, so their saturation is unsure, and a real face may go on reacting."}], "agreement": {"margin": 25.0, "all methods": {"on_each_member's_sign": {"agree": 3, "disagree": 0}, "on_each_pair's_order": {"agree": 0, "disagree": 0, "too_close_to_tell": 3}}, "r²SCAN+rVV10 against rev-vdW-DF2": {"on_each_member's_sign": {"agree": 3, "disagree": 0}, "on_each_pair's_order": {"agree": 0, "disagree": 0, "too_close_to_tell": 3}, "mean_difference": 16.7, "mean_absolute_difference_as_percent_of_the_mean_size": 4.7, "mean_absolute_difference_in_changes_between_members_as_percent_of_their_mean_size": null}, "optB88-vdW against rev-vdW-DF2": {"on_each_member's_sign": {"agree": 3, "disagree": 0}, "on_each_pair's_order": {"agree": 0, "disagree": 0, "too_close_to_tell": 3}, "mean_difference": 41.7, "mean_absolute_difference_as_percent_of_the_mean_size": 11.7, "mean_absolute_difference_in_changes_between_members_as_percent_of_their_mean_size": null}}}, {"quantity": "the width of the film's window of self-limited growth up to 400 °C, in K (25 for each temperature in it)", "methods_and_checks": ["Our own mean-field simulations of thermal ALD on one face of the film, every 25 °C from 50 to 650 °C, with rate constants from plane-wave DFT: rev-vdW-DF2's structures and vibrations, and each functional's single points. Doses are 10 Pa of the precursor for 2 s and 100 Pa of each co-reactant for 10 s. optB88-vdW is close kin to rev-vdW-DF2, and RPBE has no dispersion, which can give a molecule a false barrier to landing. The model has only the film's own surface and buries free carbon only where a quantity says so, so it can miss the decomposition that ends a real window. It assumes that by-products never return, so that an uphill cycle can run, that a dose of Si or B limits itself, and that just one layer of a compound film can react in a cycle, and mixes freely. It also assumes that H and a co-reactant's own species don't crowd the precursor's, though in DFT's layers they do. Many windows rest on that, so a note gives rev-vdW-DF2's value with shared crowding where it differs. Each cycle has its own list of steps, whose choice can change a carbon-bearing precursor's growth hundreds of times, and decide whether there is any. A full layer can jam, since a step's products need their whole size in it, which can give a false lack of growth. Growth can be very sensitive to those sizes: making one residue 7% smaller cut one cycle's a hundredfold, and giving fragments that differ only in H their own sizes, in place of one, moved some onsets by over 200 K, in several functionals alike. Growth counts as the film's where it's near its composition, the precursor doesn't go on depositing with its residues, and no one foreign solid stays favoured, with over one atom a nm² of its foreign elements on the face, through all the doses (in unlimited growth, the precursor's) of the last cycle, or of most of the last ones where they swing. One usually is after some dose, so a real film may be impure. Growth doesn't count as self-limited where a longer dose of the precursor, or of a co-reactant with Al or Zn, was found to raise the deposit steeply, to several layers. All four functionals put every checked deposition from a halide, a carbonyl or RuO4 too far uphill, by about half of its enthalpy's mean size, so a lack of growth, or etching, may be false even where they agree. This model missed our pass mark against published processes (70% of each outcome right, and temperatures within 50 K, better than guessing their median and 75% in order). So did an earlier version, whose cases guided its changes. It ran at its own doses, on flat faces, and is fitted to no case, but wasn't built blind to any. Growth counted, self-limited or not, at any temperature that the paper tried, unless one foreign solid stayed favoured. The figures are rev-vdW-DF2's. Its new cases are too few for a pass. Of 6 processes that grew the metal, it grew it in 3, but all of those are just old cases with one more dose. In 6 that grew an oxide or a nitride, it grew no metal, but nothing else either. For 7 precursors, its temperatures of decomposition were a mean 219 K from the published ones (42% of the absolute temperature; +162 K with its sign), or 120 K (23%; +40 K) if their carbon can become graphite, against 85 K for guessing their median. Many of the published ones are only upper bounds, and one is disputed. On the old cases, which are no test of the changes, it grew the metal in 19 of the 24 that did (RPBE in 4, and rev-vdW-DF2 in 2 if every adsorbate crowds every other), and wrongly in 3 of the 11 that didn't. It was off by 78 K (16%; +58 K) in 18 lowest reported temperatures of growth, against 47 K for guessing, and by 267 K (50%; +255 K) in 8 of decomposition, or 126 K (24%; +37 K) with graphite, against 86 K. Temperatures outside 50 to 650 °C count as those ends, and without graphite 9 of the 15 precursors didn't decompose below 650 °C. Most of the processes that grew the metal burn the ligands of Ru, Rh or Ir, and none confirms the model's growth from a chloride, or of a silicide or an aluminide. The model also missed our pass mark on published processes for Co, Cu, Ni, Pt, W and four nitrides, with no silicide or aluminide among them. They were listed beforehand, but the model was then changed after runs on closely related cycles, and a few weren't calculated. In rev-vdW-DF2 it grew the metal in 13 of 15 that did (7 if every adsorbate crowds every other, and 4 in RPBE), though two of those were only a Cu precursor's own decomposition. The count stayed at 13 until more of nitrogen's steps were added, which made it 14, but that came after these results had been seen, so the gain is no test. It grew the metal in just 2 of 12 more that had been set aside as poorer tests. It grew a conducting nitride in 2 of 10 that did, and only from 450 °C. Of 28 that gave an oxide, another nitride or nothing, it wrongly grew the conductor in 11 (4 with that crowding), and nothing in 14. With O₂ or O₃ as the only co-reactant, all 12 processes of Co, Cu, Ni and W really gave oxides, but it gave the metal in 7. It was off by a mean 122 K (23% of the absolute temperature; +89 K with its sign) in 11 lowest reported temperatures of growth, most of all on the nitrides, against 79 K for guessing their median. In 11 temperatures of decomposition, many only bounds and none on Cu or Ni, it was off by 264 K (51%; +264 K), or 135 K (26%; +84 K) with graphite, against 66 K. Those figures count as 650 °C the 2 that didn't grow below that, and the 7 that didn't decompose (1 with graphite)."], "members": [{"member": "Si2Cl6 and then H2", "note": "Any metal from the precursor by itself grows at this compound face's rates, though it would soon cover the face, so such growth may be false. The precursor's carbon has no sink in the model's main runs, so any that stays shuts the face, and limits the growth by assumption. A lack of deposition by the precursor alone, or a window's upper end, is therefore no sign that it's stable. In the other limit, if its carbon can also become graphite with no barrier, which may be too easy, the precursor alone first goes on depositing at 150 °C in rev-vdW-DF2. Only bare C atoms and chains become graphite, so any other fragments can jam the face, and delay that by over 100 K. Growth counts as self-limited at 500 to 625 °C in r²SCAN+rVV10, though it's unlimited at a lower temperature. Only thresholds tell the two apart, so it may still rise in step with the dose. At 100 °C in optB88-vdW, where no growth is given, Ni starts to deposit within 200 more cycles, though perhaps not as the pure film. A functional was run so long at one temperature at most, so growth may start late at others too. Near or below the simulated amounts of Ni*, DFT's layers rebuild the face or react, so their saturation is unsure, and a real face may go on reacting.", "rev-vdW-DF2": 0.0, "r²SCAN+rVV10": 0.0, "optB88-vdW": 0.0, "RPBE": 0.0}, {"member": "Si2H6", "note": "With shared crowding, 25 K. Any metal from the precursor by itself grows at this compound face's rates, though it would soon cover the face, so such growth may be false. The precursor's carbon has no sink in the model's main runs, so any that stays shuts the face, and limits the growth by assumption. A lack of deposition by the precursor alone, or a window's upper end, is therefore no sign that it's stable. In the other limit, if its carbon can also become graphite with no barrier, which may be too easy, the precursor alone first goes on depositing at 150 °C in rev-vdW-DF2. Only bare C atoms and chains become graphite, so any other fragments can jam the face, and delay that by over 100 K. Growth counts as self-limited at 500 to 550 °C in r²SCAN+rVV10, though it's unlimited at a lower temperature. Only thresholds tell the two apart, so it may still rise in step with the dose. In rev-vdW-DF2 at 225 to 350 °C a dose converts or removes nearly all of the main solid in the one layer within reach, so with a deeper reach it might go on. Near or below the simulated amounts of Ni*, DFT's layers rebuild the face or react, so their saturation is unsure, and a real face may go on reacting.", "rev-vdW-DF2": 100.0, "r²SCAN+rVV10": 150.0, "optB88-vdW": 25.0, "RPBE": 0.0}, {"member": "Si3H8", "note": "Any metal from the precursor by itself grows at this compound face's rates, though it would soon cover the face, so such growth may be false. The precursor's carbon has no sink in the model's main runs, so any that stays shuts the face, and limits the growth by assumption. A lack of deposition by the precursor alone, or a window's upper end, is therefore no sign that it's stable. In the other limit, if its carbon can also become graphite with no barrier, which may be too easy, the precursor alone first goes on depositing at 150 °C in rev-vdW-DF2. Only bare C atoms and chains become graphite, so any other fragments can jam the face, and delay that by over 100 K. Growth counts as self-limited at 500 to 525 °C in r²SCAN+rVV10, though it's unlimited at a lower temperature. Only thresholds tell the two apart, so it may still rise in step with the dose. At 50 °C in optB88-vdW, where no growth is given, Ni starts to deposit within 200 more cycles, though perhaps not as the pure film. A functional was run so long at one temperature at most, so growth may start late at others too. In rev-vdW-DF2 at 225 to 375 °C a dose converts or removes nearly all of the main solid in the one layer within reach, so with a deeper reach it might go on. Near or below the simulated amounts of Ni*, DFT's layers rebuild the face or react, so their saturation is unsure, and a real face may go on reacting.", "rev-vdW-DF2": 75.0, "r²SCAN+rVV10": 150.0, "optB88-vdW": 25.0, "RPBE": 0.0}, {"member": "SiCl4 and then H2", "note": "Any metal from the precursor by itself grows at this compound face's rates, though it would soon cover the face, so such growth may be false. The precursor's carbon has no sink in the model's main runs, so any that stays shuts the face, and limits the growth by assumption. A lack of deposition by the precursor alone, or a window's upper end, is therefore no sign that it's stable. In the other limit, if its carbon can also become graphite with no barrier, which may be too easy, the precursor alone first goes on depositing at 150 °C in rev-vdW-DF2. Only bare C atoms and chains become graphite, so any other fragments can jam the face, and delay that by over 100 K. Growth counts as self-limited at 500 to 625 °C in r²SCAN+rVV10, though it's unlimited at a lower temperature. Only thresholds tell the two apart, so it may still rise in step with the dose. At 100 °C in optB88-vdW, where no growth is given, Ni starts to deposit within 200 more cycles, though perhaps not as the pure film. A functional was run so long at one temperature at most, so growth may start late at others too. Near or below the simulated amounts of Ni*, DFT's layers rebuild the face or react, so their saturation is unsure, and a real face may go on reacting.", "rev-vdW-DF2": 0.0, "r²SCAN+rVV10": 0.0, "optB88-vdW": 0.0, "RPBE": 0.0}, {"member": "SiH2Cl2", "note": "Any metal from the precursor by itself grows at this compound face's rates, though it would soon cover the face, so such growth may be false. The precursor's carbon has no sink in the model's main runs, so any that stays shuts the face, and limits the growth by assumption. A lack of deposition by the precursor alone, or a window's upper end, is therefore no sign that it's stable. In the other limit, if its carbon can also become graphite with no barrier, which may be too easy, the precursor alone first goes on depositing at 150 °C in rev-vdW-DF2. Only bare C atoms and chains become graphite, so any other fragments can jam the face, and delay that by over 100 K. Growth counts as self-limited at 500 °C in r²SCAN+rVV10, though it's unlimited at a lower temperature. Only thresholds tell the two apart, so it may still rise in step with the dose. At 100 °C in optB88-vdW, where no growth is given, Ni starts to deposit within 200 more cycles, though perhaps not as the pure film. A functional was run so long at one temperature at most, so growth may start late at others too. Near or below the simulated amounts of Ni* and Cl*, DFT's layers rebuild the face or react, so their saturation is unsure, and a real face may go on reacting.", "rev-vdW-DF2": 0.0, "r²SCAN+rVV10": 0.0, "optB88-vdW": 0.0, "RPBE": 0.0}, {"member": "SiH2I2", "note": "Any metal from the precursor by itself grows at this compound face's rates, though it would soon cover the face, so such growth may be false. The precursor's carbon has no sink in the model's main runs, so any that stays shuts the face, and limits the growth by assumption. A lack of deposition by the precursor alone, or a window's upper end, is therefore no sign that it's stable. In the other limit, if its carbon can also become graphite with no barrier, which may be too easy, the precursor alone first goes on depositing at 150 °C in rev-vdW-DF2. Only bare C atoms and chains become graphite, so any other fragments can jam the face, and delay that by over 100 K. At 100 °C in optB88-vdW, where no growth is given, Ni starts to deposit within 200 more cycles, though perhaps not as the pure film. A functional was run so long at one temperature at most, so growth may start late at others too. Near or below the simulated amounts of Ni*, DFT's layers rebuild the face or react, so their saturation is unsure, and a real face may go on reacting.", "rev-vdW-DF2": 0.0, "r²SCAN+rVV10": 0.0, "optB88-vdW": 0.0, "RPBE": 0.0}, {"member": "SiH3CH3", "note": "Any metal from the precursor by itself grows at this compound face's rates, though it would soon cover the face, so such growth may be false. The precursor's carbon has no sink in the model's main runs, so any that stays shuts the face, and limits the growth by assumption. A lack of deposition by the precursor alone, or a window's upper end, is therefore no sign that it's stable. In the other limit, if its carbon can also become graphite with no barrier, which may be too easy, the precursor alone first goes on depositing at 150 °C in rev-vdW-DF2. Only bare C atoms and chains become graphite, so any other fragments can jam the face, and delay that by over 100 K. Growth counts as self-limited at 500 to 525 °C in r²SCAN+rVV10, though it's unlimited at a lower temperature. Only thresholds tell the two apart, so it may still rise in step with the dose. At 100 °C in optB88-vdW, where no growth is given, Ni starts to deposit within 200 more cycles, though perhaps not as the pure film. A functional was run so long at one temperature at most, so growth may start late at others too. At 325 °C in r²SCAN+rVV10 the cycles don't settle, but swing, and their mean is given. Such swings need the model's uniform layer, and may not be real. Near or below the simulated amounts of Ni* and CH3*, DFT's layers rebuild the face or react, so their saturation is unsure, and a real face may go on reacting.", "rev-vdW-DF2": 0.0, "r²SCAN+rVV10": 0.0, "optB88-vdW": 0.0, "RPBE": 0.0}, {"member": "SiH3Cl", "note": "Any metal from the precursor by itself grows at this compound face's rates, though it would soon cover the face, so such growth may be false. The precursor's carbon has no sink in the model's main runs, so any that stays shuts the face, and limits the growth by assumption. A lack of deposition by the precursor alone, or a window's upper end, is therefore no sign that it's stable. In the other limit, if its carbon can also become graphite with no barrier, which may be too easy, the precursor alone first goes on depositing at 150 °C in rev-vdW-DF2. Only bare C atoms and chains become graphite, so any other fragments can jam the face, and delay that by over 100 K. Growth counts as self-limited at 500 to 525 °C in r²SCAN+rVV10, though it's unlimited at a lower temperature. Only thresholds tell the two apart, so it may still rise in step with the dose. At 100 °C in optB88-vdW, where no growth is given, Ni starts to deposit within 200 more cycles, though perhaps not as the pure film. A functional was run so long at one temperature at most, so growth may start late at others too. Near or below the simulated amounts of Ni* and Cl*, DFT's layers rebuild the face or react, so their saturation is unsure, and a real face may go on reacting.", "rev-vdW-DF2": 0.0, "r²SCAN+rVV10": 0.0, "optB88-vdW": 0.0, "RPBE": 0.0}, {"member": "SiH3N(CH3)2", "note": "With shared crowding, 0 K. Any metal from the precursor by itself grows at this compound face's rates, though it would soon cover the face, so such growth may be false. The precursor's carbon has no sink in the model's main runs, so any that stays shuts the face, and limits the growth by assumption. A lack of deposition by the precursor alone, or a window's upper end, is therefore no sign that it's stable. In the other limit, if its carbon can also become graphite with no barrier, which may be too easy, the precursor alone first goes on depositing at 150 °C in rev-vdW-DF2. Only bare C atoms and chains become graphite, so any other fragments can jam the face, and delay that by over 100 K. Growth counts as self-limited at 500 to 550 °C in r²SCAN+rVV10, though it's unlimited at a lower temperature. Only thresholds tell the two apart, so it may still rise in step with the dose. In rev-vdW-DF2 at 225 to 375 °C a dose converts or removes nearly all of the main solid in the one layer within reach, so with a deeper reach it might go on. Near or below the simulated amounts of Ni*, DFT's layers rebuild the face or react, so their saturation is unsure, and a real face may go on reacting.", "rev-vdW-DF2": 50.0, "r²SCAN+rVV10": 100.0, "optB88-vdW": 25.0, "RPBE": 0.0}, {"member": "SiH4", "note": "Any metal from the precursor by itself grows at this compound face's rates, though it would soon cover the face, so such growth may be false. The precursor's carbon has no sink in the model's main runs, so any that stays shuts the face, and limits the growth by assumption. A lack of deposition by the precursor alone, or a window's upper end, is therefore no sign that it's stable. In the other limit, if its carbon can also become graphite with no barrier, which may be too easy, the precursor alone first goes on depositing at 150 °C in rev-vdW-DF2. Only bare C atoms and chains become graphite, so any other fragments can jam the face, and delay that by over 100 K. Growth counts as self-limited at 500 to 525 °C in r²SCAN+rVV10, though it's unlimited at a lower temperature. Only thresholds tell the two apart, so it may still rise in step with the dose. At 100 °C in optB88-vdW, where no growth is given, Ni starts to deposit within 200 more cycles, though perhaps not as the pure film. A functional was run so long at one temperature at most, so growth may start late at others too. Near or below the simulated amounts of Ni*, DFT's layers rebuild the face or react, so their saturation is unsure, and a real face may go on reacting.", "rev-vdW-DF2": 0.0, "r²SCAN+rVV10": 0.0, "optB88-vdW": 0.0, "RPBE": 0.0}, {"member": "SiH4 and then H2", "note": "Any metal from the precursor by itself grows at this compound face's rates, though it would soon cover the face, so such growth may be false. The precursor's carbon has no sink in the model's main runs, so any that stays shuts the face, and limits the growth by assumption. A lack of deposition by the precursor alone, or a window's upper end, is therefore no sign that it's stable. In the other limit, if its carbon can also become graphite with no barrier, which may be too easy, the precursor alone first goes on depositing at 150 °C in rev-vdW-DF2. Only bare C atoms and chains become graphite, so any other fragments can jam the face, and delay that by over 100 K. Growth counts as self-limited at 500 to 625 °C in r²SCAN+rVV10, though it's unlimited at a lower temperature. Only thresholds tell the two apart, so it may still rise in step with the dose. At 100 °C in optB88-vdW, where no growth is given, Ni starts to deposit within 200 more cycles, though perhaps not as the pure film. A functional was run so long at one temperature at most, so growth may start late at others too. Near or below the simulated amounts of Ni*, DFT's layers rebuild the face or react, so their saturation is unsure, and a real face may go on reacting.", "rev-vdW-DF2": 0.0, "r²SCAN+rVV10": 0.0, "optB88-vdW": 0.0, "RPBE": 0.0}, {"member": "SiHCl3 and then H2", "note": "Any metal from the precursor by itself grows at this compound face's rates, though it would soon cover the face, so such growth may be false. The precursor's carbon has no sink in the model's main runs, so any that stays shuts the face, and limits the growth by assumption. A lack of deposition by the precursor alone, or a window's upper end, is therefore no sign that it's stable. In the other limit, if its carbon can also become graphite with no barrier, which may be too easy, the precursor alone first goes on depositing at 150 °C in rev-vdW-DF2. Only bare C atoms and chains become graphite, so any other fragments can jam the face, and delay that by over 100 K. Growth counts as self-limited at 475 to 625 °C in r²SCAN+rVV10, though it's unlimited at a lower temperature. Only thresholds tell the two apart, so it may still rise in step with the dose. At 100 °C in optB88-vdW, where no growth is given, Ni starts to deposit within 200 more cycles, though perhaps not as the pure film. A functional was run so long at one temperature at most, so growth may start late at others too. Near or below the simulated amounts of Ni* and Cl*, DFT's layers rebuild the face or react, so their saturation is unsure, and a real face may go on reacting.", "rev-vdW-DF2": 0.0, "r²SCAN+rVV10": 0.0, "optB88-vdW": 0.0, "RPBE": 0.0}], "agreement": {"margin": 25.0, "all methods but RPBE": {"on_each_member's_sign": {"agree": 0, "disagree": 0, "too_close_to_tell": 12}, "on_each_pair's_order": {"agree": 0, "disagree": 0, "too_close_to_tell": 66}}, "all methods": {"on_each_member's_sign": {"agree": 0, "disagree": 0, "too_close_to_tell": 12}, "on_each_pair's_order": {"agree": 0, "disagree": 0, "too_close_to_tell": 66}}, "r²SCAN+rVV10 against rev-vdW-DF2": {"on_each_member's_sign": {"agree": 3, "disagree": 0, "too_close_to_tell": 9}, "on_each_pair's_order": {"agree": 28, "disagree": 0, "too_close_to_tell": 38}, "mean_difference": 14.6, "mean_absolute_difference_as_percent_of_the_mean_size": null, "mean_absolute_difference_in_changes_between_members_as_percent_of_their_mean_size": 76.5}, "optB88-vdW against rev-vdW-DF2": {"on_each_member's_sign": {"agree": 0, "disagree": 0, "too_close_to_tell": 12}, "on_each_pair's_order": {"agree": 0, "disagree": 0, "too_close_to_tell": 66}, "mean_difference": -12.5, "mean_absolute_difference_as_percent_of_the_mean_size": null, "mean_absolute_difference_in_changes_between_members_as_percent_of_their_mean_size": 68.2}, "RPBE against rev-vdW-DF2": {"on_each_member's_sign": {"agree": 0, "disagree": 0, "too_close_to_tell": 12}, "on_each_pair's_order": {"agree": 0, "disagree": 0, "too_close_to_tell": 66}, "mean_difference": -18.8, "mean_absolute_difference_as_percent_of_the_mean_size": null, "mean_absolute_difference_in_changes_between_members_as_percent_of_their_mean_size": 100.0}}}]}